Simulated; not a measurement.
{"series": "added O (1/8 for each (1×1) cell), on bare (100) faces of the class: metallic nitride", "what_changes": "the material, and with it the slab's cell and thickness", "about": "These values are gathered from the members' own records, and the series may have further members that aren't given here. A pair of members is compared in the methods that have both. The methods disagree on it if two put it in opposite orders, each by more than any stated margin, and it's otherwise too close to tell if one is within that margin. Signs are counted likewise. A percentage is null where the mean size is within the margin. Agreement between methods doesn't show that they're right.", "quantities": [{"quantity": "the mean energy of 1/2 O₂(g) → O(surface), in eV", "methods_and_checks": [{"for": ["bare HfN(100), at 1.2 per nm²", "bare NbN(100), at 1.3 per nm²", "bare TiN(100), at 1.4 per nm²", "bare VN(100), at 1.5 per nm²", "bare ZrN(100), at 1.2 per nm²"], "about": "r²SCAN+rVV10, on the lowest structures that a search on learned potentials and DFT's relaxations found. A mean or a change counts from the starting surface. RPBE and rev-vdW-DF2 are single points on the r²SCAN+rVV10 structures and lattice, and of those only rev-vdW-DF2 has dispersion. The cell keeps the untreated lattice, so a modified layer can be strained. Energies have no zero-point, thermal or spin–orbit terms, and none is a barrier. These values haven't been checked against measurements."}, {"for": ["bare cubic TaN(100), at 1.3 per nm²"], "about": "r²SCAN+rVV10, on the lowest structures that a search on learned potentials and DFT's relaxations found. A mean or a change counts from the starting surface. RPBE and rev-vdW-DF2 are single points on the r²SCAN+rVV10 structures and lattice, and of those only rev-vdW-DF2 has dispersion. The cell keeps the untreated lattice, so a modified layer can be strained. Energies have no zero-point, thermal or spin–orbit terms, and none is a barrier. These values haven't been checked against measurements. "}], "members": [{"member": "bare HfN(100), at 1.2 per nm²", "note": "Back bonds broken in the cell: 1. Added atoms that lie beneath a neighbour: 0.", "r²SCAN+rVV10": -3.98, "RPBE": -3.54, "rev-vdW-DF2": -3.64}, {"member": "bare NbN(100), at 1.3 per nm²", "note": "Back bonds broken in the cell: 1. Added atoms that lie beneath a neighbour: 0.", "r²SCAN+rVV10": -3.58, "RPBE": -3.21, "rev-vdW-DF2": -3.37}, {"member": "bare TiN(100), at 1.4 per nm²", "note": "Back bonds broken in the cell: 1. Added atoms that lie beneath a neighbour: 0.", "r²SCAN+rVV10": -3.27, "RPBE": -2.9, "rev-vdW-DF2": -3.02}, {"member": "bare VN(100), at 1.5 per nm²", "note": "Back bonds broken in the cell: 1. Added atoms that lie beneath a neighbour: 0. Its own record lists a doubt.", "r²SCAN+rVV10": -3.04, "RPBE": -2.62, "rev-vdW-DF2": -2.79}, {"member": "bare ZrN(100), at 1.2 per nm²", "note": "Back bonds broken in the cell: 1. Added atoms that lie beneath a neighbour: 0.", "r²SCAN+rVV10": -3.63, "RPBE": -3.22, "rev-vdW-DF2": -3.33}, {"member": "bare cubic TaN(100), at 1.3 per nm²", "note": "Back bonds broken in the cell: 1. Added atoms that lie beneath a neighbour: 0. Its own record lists a doubt.", "r²SCAN+rVV10": -4.0, "RPBE": -3.59, "rev-vdW-DF2": -3.78}], "agreement": {"margin": 0.03, "all methods": {"on_each_member's_sign": {"agree": 6, "disagree": 0}, "on_each_pair's_order": {"agree": 13, "disagree": 1, "too_close_to_tell": 1}}, "RPBE against r²SCAN+rVV10": {"on_each_member's_sign": {"agree": 6, "disagree": 0}, "on_each_pair's_order": {"agree": 13, "disagree": 0, "too_close_to_tell": 2}, "mean_difference": 0.403, "mean_absolute_difference_as_percent_of_the_mean_size": 11.3, "mean_absolute_difference_in_changes_between_members_as_percent_of_their_mean_size": 7.2}, "rev-vdW-DF2 against r²SCAN+rVV10": {"on_each_member's_sign": {"agree": 6, "disagree": 0}, "on_each_pair's_order": {"agree": 13, "disagree": 1, "too_close_to_tell": 1}, "mean_difference": 0.262, "mean_absolute_difference_as_percent_of_the_mean_size": 7.3, "mean_absolute_difference_in_changes_between_members_as_percent_of_their_mean_size": 12.8}}}, {"quantity": "the change of the work function, in eV", "methods_and_checks": [{"for": ["bare HfN(100), at 1.2 per nm²", "bare NbN(100), at 1.3 per nm²", "bare TiN(100), at 1.4 per nm²", "bare VN(100), at 1.5 per nm²", "bare ZrN(100), at 1.2 per nm²"], "about": "r²SCAN+rVV10, on the lowest structures that a search on learned potentials and DFT's relaxations found. A mean or a change counts from the starting surface. RPBE and rev-vdW-DF2 are single points on the r²SCAN+rVV10 structures and lattice, and of those only rev-vdW-DF2 has dispersion. The cell keeps the untreated lattice, so a modified layer can be strained. Energies have no zero-point, thermal or spin–orbit terms, and none is a barrier. These values haven't been checked against measurements. A rebuilt layer's shift of levels depends on the structure that its search ended in, which all the methods share. In 76 such layers a second search moved it by a mean 22% (0.24 eV) in r²SCAN+rVV10, and by up to 2 eV, with a change of sign. It moved 78 plain overlayers' shifts by a mean 4%, and seven of those by 0.05 to 0.5 eV."}, {"for": ["bare cubic TaN(100), at 1.3 per nm²"], "about": "r²SCAN+rVV10, on the lowest structures that a search on learned potentials and DFT's relaxations found. A mean or a change counts from the starting surface. RPBE and rev-vdW-DF2 are single points on the r²SCAN+rVV10 structures and lattice, and of those only rev-vdW-DF2 has dispersion. The cell keeps the untreated lattice, so a modified layer can be strained. Energies have no zero-point, thermal or spin–orbit terms, and none is a barrier. These values haven't been checked against measurements. A rebuilt layer's shift of levels depends on the structure that its search ended in, which all the methods share. In 76 such layers a second search moved it by a mean 22% (0.24 eV) in r²SCAN+rVV10, and by up to 2 eV, with a change of sign. It moved 78 plain overlayers' shifts by a mean 4%, and seven of those by 0.05 to 0.5 eV."}], "members": [{"member": "bare HfN(100), at 1.2 per nm²", "r²SCAN+rVV10": 1.24, "RPBE": 1.32, "rev-vdW-DF2": 1.22}, {"member": "bare NbN(100), at 1.3 per nm²", "r²SCAN+rVV10": 0.81, "RPBE": 0.8, "rev-vdW-DF2": 0.75}, {"member": "bare TiN(100), at 1.4 per nm²", "r²SCAN+rVV10": 1.43, "RPBE": 1.41, "rev-vdW-DF2": 1.33}, {"member": "bare VN(100), at 1.5 per nm²", "note": "Its own record lists a doubt.", "r²SCAN+rVV10": 0.75, "RPBE": 0.69, "rev-vdW-DF2": 0.65}, {"member": "bare ZrN(100), at 1.2 per nm²", "r²SCAN+rVV10": 1.35, "RPBE": 1.38, "rev-vdW-DF2": 1.27}, {"member": "bare cubic TaN(100), at 1.3 per nm²", "note": "Its own record lists a doubt.", "r²SCAN+rVV10": 0.85, "RPBE": 0.85, "rev-vdW-DF2": 0.79}], "agreement": {"margin": 0.03, "all methods": {"on_each_member's_sign": {"agree": 6, "disagree": 0}, "on_each_pair's_order": {"agree": 14, "disagree": 0, "too_close_to_tell": 1}}, "RPBE against r²SCAN+rVV10": {"on_each_member's_sign": {"agree": 6, "disagree": 0}, "on_each_pair's_order": {"agree": 14, "disagree": 0, "too_close_to_tell": 1}, "mean_difference": 0.00333, "mean_absolute_difference_as_percent_of_the_mean_size": 3.1, "mean_absolute_difference_in_changes_between_members_as_percent_of_their_mean_size": 15.9}, "rev-vdW-DF2 against r²SCAN+rVV10": {"on_each_member's_sign": {"agree": 6, "disagree": 0}, "on_each_pair's_order": {"agree": 15, "disagree": 0}, "mean_difference": -0.07, "mean_absolute_difference_as_percent_of_the_mean_size": 6.5, "mean_absolute_difference_in_changes_between_members_as_percent_of_their_mean_size": 10.0}}}]}